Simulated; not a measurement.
{"formula": "Ag6InO8Cl", "space_group": "Fm-3m", "property": "plasma frequency and Fermi velocity", "method": {"name": "r²SCAN", "program": "The DFT code and BoltzTraP2 26.3.1", "known_error": "In our tests on 28 metals, its plasma frequencies missed the measured ones by 13% in the median and were mostly too high, most of all in the magnets Fe and FeSn, at 1.7 and 2.6 times the measured."}, "notes": ["BoltzTraP2 interpolated the bands from 511 irreducible k-points. The sums over the Fermi surface are at 300 K, without spin–orbit coupling. The plasma frequency is Drude's, unscreened. All electrons are taken to have one mean free path λ, which isn't calculated. Correlations that make electrons heavier are left out."], "caution": "The crystal's structure or ground state is in some doubt; see the notes after the results.", "values": {"plasma_frequency_eV": 1.83, "rms_fermi_velocity_1e5_m_per_s": 1.99, "resistivity_times_mean_free_path_1e-16_ohm_m2": 30.8}, "structure": {"cell": {"a": 9.816}, "sites": [["Ag", "24d", 0, 0.25, 0.25], ["In", "4a", 0, 0, 0], ["Cl", "4b", 0.5, 0.5, 0.5], ["O", "32f", 0.1366, 0.1366, 0.1366]], "relaxed_in": "r²SCAN", "starting_structure": "a guess, made by putting other elements into another crystal's structure, and relaxing or resizing it with learned potentials"}, "ground_state": {"method": "r²SCAN", "program": "dft", "energy_above_hull_meV_per_atom": 2, "magnetic_order": "none"}, "notes_on_the_results": {"notes": ["On their own k-mesh, these sums have 0.48 states per eV and atom at the Fermi level.", "The remaining notes are on the crystal's structure and ground state.", "By the formula's charges, there are holes on its Ag or its anions, which r²SCAN may spread too far. So the real crystal may have moments or a gap, as most other salts with such holes do in our calculations."]}, "run_times": {"this_property": ["r²SCAN single point with band energies (16 atoms, 6×6×6 k-mesh, bands at 20 k-points): 16 s on 4 vCPUs (Intel Xeon).", "r²SCAN single point with band energies, 8 runs (16 atoms, 6×6×6 k-mesh): from 5 s (bands at 45 k-points) to 31 s (bands at 320 k-points) on 16 vCPUs, summing to 2.0 min.", "BoltzTraP2, band interpolation and Boltzmann transport, 5 runs (16 atoms, 5 bands): from 3 s (45 irreducible k-points) to 8 s (511 irreducible k-points) on 4 vCPUs (Intel Xeon), summing to 22 s.", "Together these used 35 vCPU-minutes."]}}